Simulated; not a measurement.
{"formula": "SiAsSe", "space_group": "Pnna", "property": "band gap", "method": {"name": "HSE06, without phonons or spin–orbit coupling, but for the values that name the coupling", "program": "dft", "known_error": "In our tests on 150 semiconductors to which it gave 1 to 4 eV, HSE06 missed the measured gap by 0.3 eV on average, and was up to about 1 eV too narrow in ionic ones."}, "notes": ["HSE06's band edges were sought on its k-mesh, at points where the ground state's bands lie at or near their edges, and where its own levels pointed to a narrower gap. So a place that symmetry doesn't fix is usually taken from those bands, and is only rough.", "Coordinates of k are in the reciprocal axes of the conventional cell."], "structure": {"cell": {"a": 4.948, "b": 9.898, "c": 12.035}, "sites": [["Si", "4c", 0.25, 0, 0.2348], ["Si", "4d", 0.702, 0.25, 0.25], ["As", "8e", 0.0729, 0.5889, 0.8642], ["Se", "8e", 0.0638, 0.6531, 0.3846]], "relaxed_in": "r²SCAN+rVV10", "starting_structure": "a guess, made by putting other elements into another crystal's structure, and relaxing or resizing it with learned potentials"}, "values": {"band_gap_eV": 2.76, "gap_type": "indirect", "valence_top_at": "near k = (0.34, 0, 0)", "conduction_bottom_at": "near k = (0.16, 0.19, 0)", "least_direct_gap_eV": 2.92, "least_direct_gap_at": "near k = (0.2, 0, 0)", "band_gap_with_spin_orbit_eV": 2.74}, "ground_state": {"method": "r²SCAN+rVV10", "program": "dft", "energy_above_hull_meV_per_atom": 0, "band_gap_eV": 2.29, "magnetic_order": "none"}, "notes_on_the_results": {"notes": ["At their nearest, the two edges' k-points lie 0.26 Å⁻¹ apart.", "The gap with spin–orbit coupling is HSE06's, less the 0.02 eV that the coupling takes from the gap in r²SCAN on this structure."]}, "run_times": {"this_property": ["HSE06 single point with band energies (24 atoms, 20 k-points, bands at 7 k-points): 44 s on 32 vCPUs (AMD EPYC).", "r²SCAN single point (24 atoms, 16 k-points): 14 s on 4 vCPUs (AMD EPYC).", "r²SCAN single point (24 atoms, 72 k-points): 34 s on 16 vCPUs (AMD EPYC).", "r²SCAN single point with band energies, 2 runs (24 atoms, 16 k-points): 20 s (bands at 60 k-points) and 21 s (bands at 50 k-points) on 16 vCPUs (AMD EPYC).", "r²SCAN single point with band energies, 4 runs (24 atoms, 16 k-points, bands at 10 k-points): 18 to 23 s each on 4 vCPUs (AMD EPYC), summing to 79 s.", "r²SCAN+SOC single point with band energies (24 atoms, 16 k-points, with a search for the band edges over many further k-points): 84 s on 16 vCPUs (Intel Xeon).", "Together these used 72 vCPU-minutes.", "Of these, the runs added for a study of the band edges with spin–orbit coupling (methods run: r²SCAN, r²SCAN+SOC) used 49 vCPU-minutes.", "A calculation may also rest on runs that weren't added for it."]}}